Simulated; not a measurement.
{"series": "Wet etching by NH₂O⁻, with 3 further water molecules: Si–H, with H or F on the centre", "what_changes": "the number of F groups on the centre", "about": "These values are gathered from the members' own records, and the series may have further members that aren't given here. A pair of members is compared in the methods that have both. The methods disagree on it if two put it in opposite orders, each by more than any stated margin, and it's otherwise too close to tell if one is within that margin. Signs are counted likewise. A percentage is null where the mean size is within the margin. Agreement between methods doesn't show that they're right.", "quantities": [{"quantity": "the free-energy barrier at 25 °C, in kJ/mol, as the largest rise from the separate reactants, their complex or an intermediate", "methods_and_checks": ["Each cluster is a free molecule, whose name gives the bond that breaks after a dash, or as atoms 1 and 2 of its SMILES, and one step's rate isn't a film's etch rate. The functionals' values are def2-TZVPD single points by PySCF 2.15.1, in SMD water unless another continuum is named, on B3LYP-D4's structures, which a learned potential proposed, and with B3LYP-D4's vibrations. Any CCSD(T) is Psi4 1.11's DLPNO, with MP2's correction to the basis limit and ωB97M-V's solvation. The separate reactants are the cluster alone, and the etchant with its waters, each at 1 mol/L but for water, which is pure. Every method's barrier is along the path whose top is the lowest found by ωB97M-V, though it may start from a minimum beside that path, and every method's highest free energy is on that same path, which needn't be the lowest by the other methods. These calculations missed their check against measurements. ωB97M-V's barriers are 13 kJ/mol (17%) off on average for molecules in water, and order 49 of 53 clearly different pairs rightly, but its differences are about as far off as the measured ones are large. Against films' etch rates it's 27 kJ/mol (30%) off for Si, Ge and their compounds, and 44 (54%) too low for metals' oxides. It orders only 24 of 35 clear pairs of films rightly, and wrongly makes nitride faster than silica in dilute HF, and Ge slower than Si in H₂O₂."], "members": [{"member": "SiH₃–H", "note": "Associative.", "ωB97M-V": 76.2, "PBE0-D3(BJ)": 70.1, "r²SCAN-D4": 63.5, "LC-ωPBE-D3(BJ)": 79.9, "CCSD(T)": 85.8, "ωB97M-V in C-PCM": 72.9}, {"member": "SiF₃–H", "note": "Associative.", "ωB97M-V": 49.8, "PBE0-D3(BJ)": 46.5, "r²SCAN-D4": 44.1, "LC-ωPBE-D3(BJ)": 47.7, "CCSD(T)": 57.3, "ωB97M-V in C-PCM": 57.5}], "agreement": {"margin": 4.0, "all methods": {"on_each_member's_sign": {"agree": 2, "disagree": 0}, "on_each_pair's_order": {"agree": 1, "disagree": 0}}, "PBE0-D3(BJ) against ωB97M-V": {"on_each_member's_sign": {"agree": 2, "disagree": 0}, "on_each_pair's_order": {"agree": 1, "disagree": 0}, "mean_difference": -4.7, "mean_absolute_difference_as_percent_of_the_mean_size": 7.5, "mean_absolute_difference_in_changes_between_members_as_percent_of_their_mean_size": 10.6}, "r²SCAN-D4 against ωB97M-V": {"on_each_member's_sign": {"agree": 2, "disagree": 0}, "on_each_pair's_order": {"agree": 1, "disagree": 0}, "mean_difference": -9.2, "mean_absolute_difference_as_percent_of_the_mean_size": 14.6, "mean_absolute_difference_in_changes_between_members_as_percent_of_their_mean_size": 26.5}, "LC-ωPBE-D3(BJ) against ωB97M-V": {"on_each_member's_sign": {"agree": 2, "disagree": 0}, "on_each_pair's_order": {"agree": 1, "disagree": 0}, "mean_difference": 0.8, "mean_absolute_difference_as_percent_of_the_mean_size": 4.6, "mean_absolute_difference_in_changes_between_members_as_percent_of_their_mean_size": 22.0}, "CCSD(T) against ωB97M-V": {"on_each_member's_sign": {"agree": 2, "disagree": 0}, "on_each_pair's_order": {"agree": 1, "disagree": 0}, "mean_difference": 8.55, "mean_absolute_difference_as_percent_of_the_mean_size": 13.6, "mean_absolute_difference_in_changes_between_members_as_percent_of_their_mean_size": 8.0}, "ωB97M-V in C-PCM against ωB97M-V": {"on_each_member's_sign": {"agree": 2, "disagree": 0}, "on_each_pair's_order": {"agree": 1, "disagree": 0}, "mean_difference": 2.2, "mean_absolute_difference_as_percent_of_the_mean_size": 8.7, "mean_absolute_difference_in_changes_between_members_as_percent_of_their_mean_size": 41.7}}}, {"quantity": "the path's highest free energy above the separate reactants at 25 °C, in kJ/mol", "methods_and_checks": ["Each cluster is a free molecule, whose name gives the bond that breaks after a dash, or as atoms 1 and 2 of its SMILES, and one step's rate isn't a film's etch rate. The functionals' values are def2-TZVPD single points by PySCF 2.15.1, in SMD water unless another continuum is named, on B3LYP-D4's structures, which a learned potential proposed, and with B3LYP-D4's vibrations. Any CCSD(T) is Psi4 1.11's DLPNO, with MP2's correction to the basis limit and ωB97M-V's solvation. The separate reactants are the cluster alone, and the etchant with its waters, each at 1 mol/L but for water, which is pure. Every method's barrier is along the path whose top is the lowest found by ωB97M-V, though it may start from a minimum beside that path, and every method's highest free energy is on that same path, which needn't be the lowest by the other methods. These calculations missed their check against measurements. ωB97M-V's barriers are 13 kJ/mol (17%) off on average for molecules in water, and order 49 of 53 clearly different pairs rightly, but its differences are about as far off as the measured ones are large. Against films' etch rates it's 27 kJ/mol (30%) off for Si, Ge and their compounds, and 44 (54%) too low for metals' oxides. It orders only 24 of 35 clear pairs of films rightly, and wrongly makes nitride faster than silica in dilute HF, and Ge slower than Si in H₂O₂."], "members": [{"member": "SiH₃–H", "ωB97M-V": 76.2, "PBE0-D3(BJ)": 70.1, "r²SCAN-D4": 63.5, "LC-ωPBE-D3(BJ)": 79.9, "CCSD(T)": 85.8, "ωB97M-V in C-PCM": 72.9}, {"member": "SiF₃–H", "ωB97M-V": 45.7, "PBE0-D3(BJ)": 46.5, "r²SCAN-D4": 44.1, "LC-ωPBE-D3(BJ)": 47.7, "CCSD(T)": 48.1, "ωB97M-V in C-PCM": 50.4}], "agreement": {"margin": 4.0, "all methods": {"on_each_member's_sign": {"agree": 2, "disagree": 0}, "on_each_pair's_order": {"agree": 1, "disagree": 0}}, "PBE0-D3(BJ) against ωB97M-V": {"on_each_member's_sign": {"agree": 2, "disagree": 0}, "on_each_pair's_order": {"agree": 1, "disagree": 0}, "mean_difference": -2.65, "mean_absolute_difference_as_percent_of_the_mean_size": 5.7, "mean_absolute_difference_in_changes_between_members_as_percent_of_their_mean_size": 22.6}, "r²SCAN-D4 against ωB97M-V": {"on_each_member's_sign": {"agree": 2, "disagree": 0}, "on_each_pair's_order": {"agree": 1, "disagree": 0}, "mean_difference": -7.15, "mean_absolute_difference_as_percent_of_the_mean_size": 11.7, "mean_absolute_difference_in_changes_between_members_as_percent_of_their_mean_size": 36.4}, "LC-ωPBE-D3(BJ) against ωB97M-V": {"on_each_member's_sign": {"agree": 2, "disagree": 0}, "on_each_pair's_order": {"agree": 1, "disagree": 0}, "mean_difference": 2.85, "mean_absolute_difference_as_percent_of_the_mean_size": 4.7, "mean_absolute_difference_in_changes_between_members_as_percent_of_their_mean_size": 5.6}, "CCSD(T) against ωB97M-V": {"on_each_member's_sign": {"agree": 2, "disagree": 0}, "on_each_pair's_order": {"agree": 1, "disagree": 0}, "mean_difference": 6.0, "mean_absolute_difference_as_percent_of_the_mean_size": 9.8, "mean_absolute_difference_in_changes_between_members_as_percent_of_their_mean_size": 23.6}, "ωB97M-V in C-PCM against ωB97M-V": {"on_each_member's_sign": {"agree": 2, "disagree": 0}, "on_each_pair's_order": {"agree": 1, "disagree": 0}, "mean_difference": 0.7, "mean_absolute_difference_as_percent_of_the_mean_size": 6.6, "mean_absolute_difference_in_changes_between_members_as_percent_of_their_mean_size": 26.2}}}]}